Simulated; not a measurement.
{"material": "P6₃/mmc VP(10-10) on Fm-3m PbS(110)", "family": "metals on semiconductors and insulators", "design": {"substrate": "PbS", "film": "VP", "fit": 1}, "method": "One abrupt interface between two stoichiometric slabs in vacuum, at 0 K, with the film strained to the substrate. Indices are on the axes of each space group's standard setting. Each crystal was relaxed beforehand in r²SCAN+rVV10 in VASP. The learned potential PET-MAD ranked its faces and endings, and with D3 chose the arrangement, and but for magnetic metals and some other magnets set the film's thinning and inner displacements and each slab's far face, which DFT holds as they are. r²SCAN+rVV10 in our DFT code (PAW, 480 eV, dipole correction) relaxed up to 6 Å on each side of the interface, and the same atoms of each slab alone, for up to three pairs of endings. The values are those of the pair with the highest work of separation less the cost of its two cuts, which is the potential's. Band edges are those of the unstrained bulk crystals in HSE06, plus any spin–orbit shift, lined up by the atoms' potentials in each slab's middle, and followed to the interface along any field there. The spin–orbit shifts of PbS are HSE06's own, on that build. They're how far the whole zone's edges move, against the mean potential, when the coupling is turned on.", "check_against_measurements": {"summary": "The barriers were compared with published measurements on 249 pairs, whatever face was measured and with a pair's two barriers related by its measured gap, and were 0.45 eV off for electrons and 0.53 for holes (root mean square), with the largest misses on wide gaps. Their differences between two substrates under one metal beat predicting none, though for electrons only narrowly without the gaps of over 5 eV, but those between two metals on one substrate didn't: they were 0.44 eV off against 0.38, though 70% of those measured at 0.2 eV or more had the right sign. The works were compared with those of 62 pairs, mostly from liquid drops on ceramics or glass and then raised by 28% (the median by which the solid metals' calculated surface energies exceed their liquids' measured surface tensions), and were 0.76 J/m² too high on average, most of all on nitrides, SiC and diamond, and their differences were worse than predicting none (1.04 against 0.54 J/m²). The dipole is unchecked. Where two metals' barriers were calculated to differ by 0.65 eV or more, the measured difference was typically a third of that, so a ranking of metals is the calculation's, and may not hold in real contacts. The 25 electron barriers that were calculated at 0.6 eV or less, with 1.5 eV or more for holes, were 0.5 eV too low on average. About a fifth of the library was added after this comparison: most of its magnets, ordered alloys and semimetals, every crystal of over 24 atoms, and those with Pr, Nd or a noble gas. Eleven electron barriers with those metals, seven of them Cr's, were then 0.77 eV off, or 0.43 without Cr on BN, which was 2.2 eV too low. Three more were stopped unfinished.", "properties": {"electron barrier": {"bar": "missed, with an error in a change of substrate of 0.63 eV, against a bar of 0.40 and 1.31 for predicting no change", "least_change_taken_as_resolved": "0.65 eV"}, "hole barrier": {"bar": "missed, with an error in a change of substrate of 0.80 eV, against a bar of 0.40 and 1.71 for predicting no change", "least_change_taken_as_resolved": "0.8 eV"}}, "failed": {"a barrier's change between two metals on one substrate": "an error of 0.44 eV, against a bar of 0.40 and 0.38 for predicting no change", "work of separation": "an error in a change of 1.04 J/m², against a bar of 0.45 and 0.54 for predicting no change"}}, "known_limit": "Against measurements of liquid metals on crystals with a gap, this method's works of separation did worse than predicting no change. They are those of ideal, clean faces, and can be many times the measured ones, above all on diamond, SiC and nitrides. Our DFT code often warns that a k-mesh, which is shifted off Γ, lacks the crystal's symmetry. For 107 bulk crystals with that warning, the HSE06 gaps were within 0.1 eV of VASP's. Its effect on the slabs is untested.", "warnings": ["Nothing tests how far the two crystals would react in time, or whether this interface could be grown. Other faces, endings or oxygen contents can give very different values."], "caution": "Some of these results are doubtful; see the notes after them.", "substrate": {"formula": "PbS", "space_group": "Fm-3m", "lattice_lengths_A": [5.944, 5.944, 5.944], "face": "(110)", "cells_in_the_ending": 1, "outer_planes_before_relaxing": "PbS, PbS at 2.1 Å", "on_the_relaxed_bare_face": "each element's outermost atom lies at a depth of 0.0 Å for Pb and 0.1 Å for S", "hse06_gap_eV": 0.3, "r2scan_rvv10_gap_without_spin_orbit_coupling_eV": 0.59, "spin_orbit_coupling_included": true, "bare_ionisation_energy_eV": 4.57, "bare_electron_affinity_eV": 4.27}, "film": {"formula": "VP", "space_group": "P6_3/mmc", "lattice_lengths_A": [3.137, 3.137, 6.195], "face": "(10-10)", "cells_in_the_ending": 1, "outer_planes_before_relaxing": "P, V₂ at 0.9 Å, P at 1.8 Å, P at 2.7 Å", "on_the_relaxed_bare_face": "each element's outermost atom lies at a depth of 0.0 Å for P and 1.1 Å for V", "note": "The lattice lengths are the unstrained crystal's, and the bare levels the strained film's.", "bare_work_function_eV": 4.95}, "fit": "4 cells of VP(10-10) on 3 of PbS(110), with [0001] along [001], in 75.0 Å² and 146 atoms; the film is strained by +0.5% and −4.0% in the plane and +2.4% along its normal", "values": {"electron_barrier_eV": null, "hole_barrier_eV": null, "work_of_separation_J_per_m2": 0.85, "shortest_distance_across_A": 2.08, "interface_dipole_eV": null}, "standard_errors": {"electron_barrier_eV": null, "hole_barrier_eV": null, "interface_dipole_eV": null}, "definitions": {"electron_barrier_eV": "The substrate's conduction edge less the Fermi level.", "hole_barrier_eV": "The Fermi level less the substrate's valence edge.", "work_of_separation_J_per_m2": "The energy to part the interface into two relaxed slabs, with the film still strained.", "shortest_distance_across_A": "The shortest distance between an atom of the substrate and one of the film.", "interface_dipole_eV": "How far joining raises the film's levels against the substrate's, from where a common vacuum level puts them.", "standard_errors": "Rough allowances for tied endings, a field in a slab, charge in r²SCAN's bands or a semimetal's gap on the k-mesh. They aren't statistical, and leave out the method's own error."}, "search": ["the learned potential PET-MAD, with D3's dispersion, relaxed 32 placings, and has a work of separation of 0.92 J/m² for this one", "PbS ends, before relaxing and in one cell of its face, in PbS, PbS at 2.1 Å", "VP ends, before relaxing and in one cell of its face, in P, V₂ at 0.9 Å, P at 1.8 Å, P at 2.7 Å"], "other_endings": [], "bonding": "shortest distance across 2.08 Å (P–S, the film's atom first); contacts within 1.17 times their covalent radii and 0.7 Å of both atoms' shortest: P–S 1.3 per nm² at 2.08 Å, V–S 5.3 per nm² at 2.47–2.55 Å, P–Pb 2.7 per nm² at 2.80 Å, V–Pb 5.3 per nm² at 3.06–3.14 Å", "structure": {"cell_A": [[0.0, 5.944, 0.0], [-12.61, 0.0, 0.0], [0.0, 0.0, 50.4]], "symbols": "Pb S Pb S Pb S Pb S Pb S Pb S Pb S Pb S Pb S Pb S Pb S Pb S Pb S Pb S Pb S Pb S Pb S Pb S Pb S Pb S Pb S Pb S Pb S Pb S Pb S Pb S Pb S Pb S Pb S Pb S Pb S Pb S Pb S P V V P P V V P P V V P P V V P P V V P P V V P P V V P P V V P P V V P P V V P P V V P P V V P P V V P P V V P P V V P P V V P P V V P P V V P P V V P P V V P", "substrate_atoms": 66, "positions_from_the_learned_potential_A": [[-8.41, 0.22, 7.21], [-8.41, 2.88, 7.29], [-6.31, 3.02, 9.13], [-6.3, 0.03, 9.06], [-8.41, 0.08, 11.43], [-8.4, 2.87, 11.46], [-6.3, 2.97, 13.45], [-6.3, 0.0, 13.45], [-8.41, 0.0, 15.56], [-8.41, 2.97, 15.56], [-6.3, 2.97, 17.66], [-6.3, 0.0, 17.66], [-8.41, 0.0, 19.76], [-8.41, 2.97, 19.76], [-6.3, 2.97, 21.86], [-6.3, 0.0, 21.86], [-8.41, 0.04, 23.96], [-8.53, 2.98, 23.96], [-6.3, 2.22, 27.32], [-6.3, 5.86, 25.98], [-8.5, 4.95, 27.74], [-8.11, 1.3, 29.09], [-4.2, 0.22, 7.21], [-4.21, 2.88, 7.29], [-2.1, 3.02, 9.13], [-2.1, 0.03, 9.06], [-4.2, 0.08, 11.43], [-4.2, 2.87, 11.46], [-2.1, 2.97, 13.45], [-2.1, 0.0, 13.45], [-4.2, 0.0, 15.56], [-4.2, 2.97, 15.56], [-2.1, 2.97, 17.66], [-2.1, 0.0, 17.66], [-4.2, 0.0, 19.76], [-4.2, 2.97, 19.76], [-2.1, 2.97, 21.86], [-2.1, 0.0, 21.86], [-4.21, 0.04, 23.96], [-4.08, 2.99, 23.96], [-2.13, 2.81, 26.01], [-2.15, 0.1, 25.96], [-4.1, 4.95, 27.75], [-4.49, 1.3, 29.09], [-12.61, 0.22, 7.21], [-0.0, 2.88, 7.29], [-10.51, 3.02, 9.13], [-10.51, 0.03, 9.06], [-0.0, 0.08, 11.43], [-12.61, 2.87, 11.46], [-10.51, 2.97, 13.45], [-10.51, 0.0, 13.45], [0.0, 0.0, 15.56], [0.0, 2.97, 15.56], [-10.51, 2.97, 17.66], [-10.51, 0.0, 17.66], [0.0, 0.0, 19.76], [0.0, 2.97, 19.76], [-10.51, 2.97, 21.86], [-10.51, 0.0, 21.86], [-0.0, 5.89, 24.04], [-12.61, 2.94, 24.22], [-10.48, 2.81, 26.02], [-10.46, 0.1, 25.96], [-0.0, 1.09, 29.04], [-0.0, 4.07, 28.0], [-3.15, 1.21, 43.19], [-1.58, 5.75, 42.08], [-1.57, 2.62, 42.08], [-3.15, 4.18, 41.33], [-1.57, 1.21, 40.29], [-3.15, 5.65, 39.42], [-3.15, 2.71, 39.42], [-4.72, 4.18, 38.48], [-3.15, 1.21, 37.59], [-1.57, 5.67, 36.65], [-1.57, 2.7, 36.65], [-3.15, 4.18, 35.71], [-1.59, 1.21, 34.83], [-3.17, 5.68, 33.89], [-3.17, 2.69, 33.88], [-4.72, 4.19, 32.92], [-3.14, 1.2, 32.02], [-1.55, 5.61, 31.3], [-1.56, 2.74, 31.31], [-3.02, 4.18, 30.19], [-6.3, 1.21, 43.19], [-4.73, 5.75, 42.08], [-4.73, 2.62, 42.08], [-6.3, 4.18, 41.33], [-4.72, 1.21, 40.29], [-6.3, 5.65, 39.42], [-6.3, 2.71, 39.42], [-7.88, 4.18, 38.48], [-6.3, 1.21, 37.59], [-4.72, 5.67, 36.65], [-4.72, 2.7, 36.65], [-6.3, 4.18, 35.71], [-4.74, 1.21, 34.81], [-6.3, 5.67, 33.85], [-6.3, 2.7, 33.84], [-7.88, 4.19, 32.92], [-6.3, 1.22, 31.98], [-4.72, 5.66, 31.07], [-4.69, 2.72, 31.09], [-6.3, 4.19, 30.03], [-9.45, 1.21, 43.19], [-7.88, 5.75, 42.08], [-7.88, 2.62, 42.08], [-9.45, 4.18, 41.33], [-7.88, 1.21, 40.29], [-9.45, 5.65, 39.42], [-9.45, 2.71, 39.42], [-11.03, 4.18, 38.48], [-9.45, 1.21, 37.59], [-7.87, 5.67, 36.65], [-7.87, 2.7, 36.65], [-9.45, 4.18, 35.71], [-7.86, 1.22, 34.81], [-9.43, 5.68, 33.89], [-9.43, 2.69, 33.88], [-11.03, 4.18, 33.05], [-9.46, 1.2, 32.02], [-7.89, 5.66, 31.07], [-7.91, 2.72, 31.09], [-9.58, 4.18, 30.19], [-12.61, 1.21, 43.19], [-11.03, 5.75, 42.08], [-11.03, 2.62, 42.08], [-12.61, 4.18, 41.33], [-11.03, 1.21, 40.29], [-12.61, 5.65, 39.42], [-12.61, 2.71, 39.42], [-1.57, 4.18, 38.48], [-12.6, 1.21, 37.59], [-11.03, 5.67, 36.65], [-11.03, 2.7, 36.65], [-12.6, 4.18, 35.71], [-11.01, 1.21, 34.83], [-12.61, 5.68, 33.92], [-12.6, 2.68, 33.92], [-1.56, 4.18, 33.05], [-12.6, 1.21, 32.07], [-11.05, 5.61, 31.29], [-11.04, 2.74, 31.31], [-12.61, 4.13, 30.09]], "relaxed_positions_A": [[-8.41, 0.22, 7.21], [-8.41, 2.88, 7.29], [-6.31, 3.02, 9.13], [-6.3, 0.03, 9.06], [-8.41, 0.08, 11.43], [-8.4, 2.87, 11.46], [-6.3, 2.97, 13.45], [-6.3, 0.0, 13.45], [-8.41, 0.0, 15.56], [-8.41, 2.97, 15.56], [-6.3, 2.97, 17.66], [-6.3, 0.0, 17.66], [-8.41, 0.0, 19.76], [-8.41, 2.97, 19.76], [-6.3, 2.97, 21.86], [-6.3, 0.0, 21.86], [-8.4, 0.0, 23.94], [-8.52, 2.97, 23.97], [-6.3, 2.22, 27.33], [-6.3, 5.84, 25.99], [-8.49, 4.96, 27.69], [-8.16, 1.31, 29.07], [-4.2, 0.22, 7.21], [-4.21, 2.88, 7.29], [-2.1, 3.02, 9.13], [-2.1, 0.03, 9.06], [-4.2, 0.08, 11.43], [-4.2, 2.87, 11.46], [-2.1, 2.97, 13.45], [-2.1, 0.0, 13.45], [-4.2, 0.0, 15.56], [-4.2, 2.97, 15.56], [-2.1, 2.97, 17.66], [-2.1, 0.0, 17.66], [-4.2, 0.0, 19.76], [-4.2, 2.97, 19.76], [-2.1, 2.97, 21.86], [-2.1, 0.0, 21.86], [-4.2, 0.0, 23.94], [-4.09, 2.97, 23.98], [-2.13, 2.76, 26.03], [-2.15, 0.04, 25.96], [-4.11, 4.96, 27.69], [-4.45, 1.31, 29.07], [-12.61, 0.22, 7.21], [-0.0, 2.88, 7.29], [-10.51, 3.02, 9.13], [-10.51, 0.03, 9.06], [-0.0, 0.08, 11.43], [-12.61, 2.87, 11.46], [-10.51, 2.97, 13.45], [-10.51, 0.0, 13.45], [0.0, 0.0, 15.56], [0.0, 2.97, 15.56], [-10.51, 2.97, 17.66], [-10.51, 0.0, 17.66], [0.0, 0.0, 19.76], [0.0, 2.97, 19.76], [-10.51, 2.97, 21.86], [-10.51, 0.0, 21.86], [0.0, 5.84, 24.03], [-12.61, 2.93, 24.24], [-10.48, 2.77, 26.03], [-10.45, 0.04, 25.96], [0.0, 1.14, 29.03], [0.0, 4.15, 28.0], [-3.15, 1.22, 43.21], [-1.58, 5.76, 42.1], [-1.58, 2.62, 42.1], [-3.15, 4.19, 41.35], [-1.57, 1.22, 40.3], [-3.15, 5.66, 39.44], [-3.15, 2.72, 39.44], [-4.73, 4.19, 38.5], [-3.15, 1.22, 37.61], [-1.57, 5.68, 36.67], [-1.57, 2.71, 36.67], [-3.15, 4.19, 35.73], [-1.58, 1.22, 34.83], [-3.16, 5.69, 33.88], [-3.16, 2.7, 33.87], [-4.71, 4.2, 32.92], [-3.13, 1.22, 32.02], [-1.56, 5.64, 31.23], [-1.56, 2.74, 31.24], [-3.06, 4.19, 30.17], [-6.3, 1.22, 43.21], [-4.73, 5.76, 42.1], [-4.73, 2.62, 42.1], [-6.3, 4.19, 41.35], [-4.73, 1.22, 40.3], [-6.3, 5.66, 39.44], [-6.3, 2.72, 39.44], [-7.88, 4.19, 38.5], [-6.3, 1.22, 37.61], [-4.73, 5.68, 36.67], [-4.73, 2.71, 36.67], [-6.3, 4.19, 35.73], [-4.74, 1.22, 34.81], [-6.3, 5.69, 33.83], [-6.3, 2.71, 33.83], [-7.89, 4.2, 32.92], [-6.3, 1.22, 31.98], [-4.72, 5.67, 31.05], [-4.7, 2.73, 31.08], [-6.3, 4.2, 30.02], [-9.46, 1.22, 43.21], [-7.88, 5.76, 42.1], [-7.88, 2.62, 42.1], [-9.46, 4.19, 41.35], [-7.88, 1.22, 40.3], [-9.46, 5.66, 39.44], [-9.46, 2.72, 39.44], [-11.03, 4.19, 38.5], [-9.45, 1.22, 37.61], [-7.88, 5.68, 36.67], [-7.88, 2.71, 36.67], [-9.45, 4.19, 35.73], [-7.87, 1.22, 34.81], [-9.44, 5.69, 33.88], [-9.44, 2.7, 33.87], [-11.04, 4.19, 33.01], [-9.47, 1.22, 32.02], [-7.89, 5.67, 31.05], [-7.9, 2.73, 31.07], [-9.55, 4.19, 30.17], [-12.61, 1.22, 43.21], [-11.04, 5.76, 42.1], [-11.04, 2.62, 42.1], [-12.61, 4.19, 41.35], [-11.03, 1.22, 40.3], [-12.61, 5.66, 39.44], [-12.61, 2.72, 39.44], [-1.57, 4.19, 38.5], [-12.61, 1.22, 37.61], [-11.03, 5.68, 36.67], [-11.03, 2.71, 36.67], [-12.61, 4.19, 35.73], [-11.02, 1.22, 34.83], [-12.61, 5.69, 33.91], [-12.61, 2.7, 33.91], [-1.56, 4.19, 33.01], [-12.61, 1.22, 32.08], [-11.04, 5.64, 31.23], [-11.05, 2.74, 31.24], [-12.61, 4.14, 30.07]], "largest_force_eV_per_A": 0.058}, "notes_on_the_results": {"warnings": ["Spin–orbit coupling may close or invert PbS's gap, so its edges may be out by a few tenths of an eV.", "The joined cell has rearranged, moving an atom of S in PbS by 1.9 Å, and another search could end elsewhere.", "The crystals have begun to react or mix, and the values include that. These atoms have lost at least half of their shortest bonds to their own crystal, and are bonded to the other: 2 S of PbS (from Pb to V) and 1 Pb of PbS (from S to P).", "The comparison with measurements had no search of the whole zone, and took every spin–orbit shift from r²SCAN, so it doesn't test how the edges of PbS are found here."], "why_null": "Values of electron_barrier_eV, hole_barrier_eV and interface_dipole_eV that aren't known to be sound are left out."}, "run_times": ["structure search with the learned potential PET-MAD and D3 (146 atoms): 223 s on 16 vCPUs (AMD EPYC).", "r²SCAN+rVV10 potentials and edges of a bulk crystal in our DFT code (2 atoms): 5 s on 16 vCPUs (AMD EPYC).", "HSE06 band edges of a bulk crystal in our DFT code (2 atoms): 8 s on 16 vCPUs (AMD EPYC).", "r²SCAN+rVV10 relaxation of a slab in our DFT code, 3 runs (66 to 146 atoms): 73 to 481 s each on 16 vCPUs (AMD EPYC, Intel Xeon).", "r²SCAN+rVV10 single point of a slab in our DFT code (146 atoms): 300 s on 60 vCPUs (AMD EPYC).", "r²SCAN+rVV10 single point of a slab in our DFT code, 2 runs (66 to 80 atoms): 58 to 73 s each on 16 vCPUs (AMD EPYC).", "HSE06 band edges of PbS, at listed points and over the zone, in our DFT code (2 atoms): 9 s on 16 vCPUs (AMD EPYC).", "HSE06 band edges of PbS over the zone, without and with spin–orbit coupling, each started from r²SCAN, in our DFT code (2 atoms): 54 s on 16 vCPUs (Intel Xeon)."]}